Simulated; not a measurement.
{"formula": "ScCmSe3", "space_group": "Cmcm", "property": "altermagnetism and spin splitting", "method": {"name": "r²SCAN", "program": "dft", "known_error": "Its classing of a given order agreed with a second analysis for all 137 antiferromagnets in our tests, so it is as sure as the calculated order and structure."}, "notes": ["These values belong to the calculated collinear order, which may well not be the real one, and another order would have others.", "The values leave out spin–orbit coupling.", "The remaining notes are on the crystal's structure and ground state.", "Nearly all the compounds of Cm from which the hull is built are copies of like elements' compounds, so a missing competing phase is likelier than usual.", "r²SCAN can choose the wrong magnetic order, or give one to a crystal that really has none."], "caution": "The crystal's structure or ground state is in some doubt; see the notes after the results.", "values": {"is_altermagnet": false, "largest_spin_moment_within_a_sphere_μB": 6.76}, "structure": {"cell": {"a": 3.929, "b": 12.731, "c": 9.706}, "sites": [["Sc", "4a", 0, 0, 0], ["Cm", "4c", 0, 0.2525, 0.25], ["Se", "4c", 0, 0.9184, 0.25], ["Se", "8f", 0, 0.3587, 0.5598]], "relaxed_in": "r²SCAN", "starting_structure": "a guess, made by putting other elements into another crystal's structure, with its cell estimated from like compounds, by learned potentials and a fit to DFT's volumes"}, "ground_state": {"method": "r²SCAN", "program": "dft", "energy_above_hull_meV_per_atom": 0, "magnetic_order": "antiferromagnetic", "kind_of_order_is_decided_in_this_method": false}, "notes_on_the_results": {"notes": ["In the calculated order, spins are parallel out to 5.24 Å, and opposed in all of the Cm–Cm pairs at 6.66 Å and in none at 7.63 Å. The real crystal's pattern can be another.", "It isn't an altermagnet, since a translation takes one spin's atoms to the other's, which makes the two spins' bands the same at every k-point. None of the orders that were searched is one.", "The remaining notes are on the crystal's structure and ground state.", "The magnetic order is undecided, since the lowest states are too close to rank with confidence.", "The gap depends on the order: in r²SCAN and on the same k-points, another state, with a net moment of 7.0 μB per formula unit, has a gap that is 0.09 eV narrower.", "The ground state's band edges weren't searched for again with spin–orbit coupling, so its gap with that may be too wide.", "At its size, the gap in r²SCAN is typically 20 to 40% too narrow, by our tests, and can be under half the real one."]}}